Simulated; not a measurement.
{"material": "Pnma Ba₃GeO(010) on C2/c Y₂MoO₆(100)", "family": "junctions of semiconductors and insulators", "design": {"substrate": "Y2MoO6", "film": "Ba3GeO", "fit": 1}, "method": "One abrupt interface between two stoichiometric slabs in vacuum, at 0 K, with the film strained to the substrate. Indices are on the axes of each space group's standard setting. Each crystal was relaxed beforehand in r²SCAN+rVV10 in VASP. The learned potential PET-MAD ranked its faces and endings, and with D3 chose the arrangement, and but for magnetic metals and some other magnets set the film's thinning and inner displacements and each slab's far face, which DFT holds as they are. r²SCAN+rVV10 in our DFT code (PAW, 480 eV, dipole correction) relaxed up to 6 Å on each side of the interface, and the same atoms of each slab alone, for up to three pairs of endings. The values are those of the pair with the highest work of separation less the cost of its two cuts, which is the potential's less what the bare slabs gain in DFT. Band edges are those of the unstrained bulk crystals in HSE06, plus any spin–orbit shift from r²SCAN in VASP, lined up by the atoms' potentials in each slab's middle, and followed to the interface along any field there.", "check_against_measurements": {"summary": "The valence offsets were compared with published measurements on 103 pairs, whatever face was measured, and the conduction offsets on 40, many of them derived from measured gaps. They were 0.91 and 0.93 eV off (root mean square). Half of the valence offsets were within 0.38 eV, but 19 missed by over 1 eV, and the worst by 3.9 eV. Sorted afterwards, those with a face that is said to be made neutral by a partly filled plane, or with a warning of a field, did no better than predicting no change, and those with a gap of over 6 eV were about 1.2 eV off. The work and the dipole are unchecked. About a fifth of the library was added after this comparison: most of its magnets, ordered alloys and semimetals, every crystal of over 24 atoms, and those with Pr, Nd or a noble gas.", "properties": {"valence offset": {"bar": "missed, with a mean error in a change of 0.92 eV, against a bar of 0.35 and 1.76 for predicting no change", "least_change_taken_as_resolved": "0.95 eV"}, "conduction offset": {"bar": "missed, with a mean error in a change of 0.70 eV, against a bar of 0.35 and 1.42 for predicting no change", "least_change_taken_as_resolved": "0.95 eV"}}}, "warnings": ["Only those faces of Y₂MoO₆ that have small cells were tried, so it may have one of lower energy.", "Nothing tests how far the two crystals would react in time, or whether this interface could be grown. Other faces, endings or oxygen contents can give very different values."], "caution": "Some of these results are doubtful; see the notes after them.", "substrate": {"formula": "Y2MoO6", "space_group": "C2/c", "lattice_lengths_A": [16.307, 10.98, 5.335], "face": "(100)", "cells_in_the_ending": 1, "outer_planes_before_relaxing": "O₄, Y₂Mo₂ at 1.1 Å, O₄ at 2.1 Å, O₄ at 2.5 Å", "on_the_relaxed_bare_face": "each element's outermost atom lies at a depth of 0.0 Å for O, 1.1 Å for Mo and 1.3 Å for Y", "hse06_gap_eV": 3.33, "r2scan_rvv10_gap_without_spin_orbit_coupling_eV": 2.3, "spin_orbit_coupling_included": true, "bare_ionisation_energy_eV": 6.96, "bare_electron_affinity_eV": 3.63}, "film": {"formula": "Ba3GeO", "space_group": "Pnma", "lattice_lengths_A": [7.586, 10.701, 7.507], "face": "(010)", "cells_in_the_ending": 1, "outer_planes_before_relaxing": "O, Ba₂ at 0.4 Å, Ba₂Ge₂ at 2.7 Å (the cut goes through a plane of O₂, and leaves it partly filled, with O)", "on_the_relaxed_bare_face": "each element's outermost atom lies at a depth of 0.0 Å for Ba, 0.2 Å for O and 2.3 Å for Ge", "note": "The lattice lengths are the unstrained crystal's, and the bare levels the strained film's.", "hse06_gap_eV": 0.58, "r2scan_rvv10_gap_without_spin_orbit_coupling_eV": 0.47, "spin_orbit_coupling_included": true, "bare_ionisation_energy_eV": 2.07, "bare_electron_affinity_eV": 1.49}, "fit": "2 cells of Ba₃GeO(010) on 2 of Y₂MoO₆(100), with [10-1] along [001], in 117.2 Å² and 316 atoms; the film is strained by +3.0% and −0.1% in the plane and −1.1% along its normal", "values": {"valence_offset_eV": 2.83, "conduction_offset_eV": 0.08, "work_of_separation_J_per_m2": 1.12, "shortest_distance_across_A": 2.3, "interface_dipole_eV": -2.06, "alignment": "between types I and II, as the two conduction edges are nearly level"}, "standard_errors": {"valence_offset_eV": 0.2, "conduction_offset_eV": 0.2, "interface_dipole_eV": 0.2}, "definitions": {"valence_offset_eV": "The film's valence edge less the substrate's.", "conduction_offset_eV": "The film's conduction edge less the substrate's.", "work_of_separation_J_per_m2": "The energy to part the interface into two relaxed slabs, with the film still strained.", "shortest_distance_across_A": "The shortest distance between an atom of the substrate and one of the film.", "interface_dipole_eV": "How far joining raises the film's levels against the substrate's, from where a common vacuum level puts them.", "standard_errors": "Rough allowances for tied endings, a field in a slab, charge in r²SCAN's bands or a semimetal's gap on the k-mesh. They aren't statistical, and leave out the method's own error."}, "search": ["the learned potential PET-MAD, with D3's dispersion, relaxed 32 placings, and has a work of separation of 1.22 J/m² for this one", "Y₂MoO₆ ends, before relaxing and in one cell of its face, in O₄, Y₂Mo₂ at 1.1 Å, O₄ at 2.1 Å, O₄ at 2.5 Å", "Ba₃GeO ends, before relaxing and in one cell of its face, in O, Ba₂ at 0.4 Å, Ba₂Ge₂ at 2.7 Å (the cut goes through a plane of O₂, and leaves it partly filled, with O)"], "other_endings": [], "bonding": "shortest distance across 2.30 Å (O–Y, the film's atom first); contacts within 1.17 times their covalent radii and 0.7 Å of both atoms' shortest: O–Y 1.7 per nm² at 2.30–2.32 Å, Ba–O 10.2 per nm² at 2.54–3.23 Å", "structure": {"cell_A": [[10.67, 0.0, 0.0], [0.0, 10.98, 0.0], [0.0, 0.0, 64.0]], "symbols": "O O O O Y Y Mo Mo O O O O O O O O Y Y Y Y O O O O O O O O Mo Mo Y Y O O O O O O O O Y Y Mo Mo O O O O O O O O Y Y Y Y O O O O O O O O Mo Mo Y Y O O O O O O O O Y Y Mo Mo O O O O O O O O Y Y Y Y O O O O O O O O Mo Mo Y Y O O O O O O O O Y Y Mo Mo O O O O O O O O Y Y Y Y O O O O O O O O Mo Mo Y Y O O O O O O O O Y Y Mo Mo O O O O O O O O Y Y Y Y O O O O O O O O Mo Mo Y Y O O O O O O O O Y Y Mo Mo O O O O O O O O Y Y Y Y O O O O O O O O Mo Mo Y Y O O O O O Ba Ba Ba Ba Ge Ge Ba Ba O O Ba Ba Ba Ba Ge Ge Ba Ba O O Ba Ba Ba Ba Ge Ge Ba Ba O O Ba Ba Ba Ba Ge Ge Ba Ba O O Ba Ba Ba Ba Ge Ge Ba Ba O O Ba Ba Ba Ba Ge Ge Ba Ba O O Ba Ba Ba Ba Ge Ge Ba Ba O O Ba Ba Ba Ba Ge Ge Ba Ba O O Ba Ba Ba Ba Ge Ge Ba Ba O O Ba Ba Ba Ba Ge Ge Ba Ba O", "substrate_atoms": 216, "positions_from_the_learned_potential_A": [[0.94, 5.98, 6.83], [3.6, 5.01, 6.83], [2.69, 8.1, 6.93], [0.02, 2.88, 6.93], [4.08, 9.48, 8.12], [1.41, 1.5, 8.12], [1.72, 6.98, 7.94], [4.39, 4.0, 7.94], [0.35, 7.93, 8.74], [3.02, 3.05, 8.74], [0.26, 10.81, 8.94], [2.93, 0.17, 8.95], [2.49, 5.89, 9.21], [5.16, 5.09, 9.21], [3.06, 8.44, 9.57], [0.4, 2.54, 9.57], [4.23, 1.21, 10.52], [1.56, 9.77, 10.52], [4.27, 6.88, 10.48], [1.6, 4.1, 10.48], [2.84, 2.59, 11.62], [0.17, 8.39, 11.62], [3.38, 5.15, 11.75], [0.71, 5.83, 11.75], [0.27, 0.19, 11.9], [2.94, 10.79, 11.9], [0.08, 3.07, 12.15], [2.74, 7.91, 12.15], [4.01, 3.94, 12.9], [1.34, 7.04, 12.9], [1.73, 1.27, 13.12], [4.4, 9.71, 13.12], [2.78, 3.24, 14.06], [0.12, 7.74, 14.06], [4.83, 4.93, 14.16], [2.16, 6.05, 14.16], [3.52, 0.56, 14.61], [0.85, 10.42, 14.61], [0.23, 2.25, 14.7], [2.89, 8.73, 14.7], [1.28, 4.22, 15.64], [3.95, 6.76, 15.64], [4.33, 1.55, 15.87], [1.67, 9.43, 15.87], [2.94, 2.42, 16.62], [0.27, 8.56, 16.62], [2.73, 5.29, 16.83], [0.07, 5.69, 16.83], [4.98, 0.34, 17.02], [2.31, 10.64, 17.02], [0.18, 2.9, 17.12], [2.85, 8.08, 17.12], [1.45, 6.67, 18.25], [4.12, 4.31, 18.25], [1.45, 1.48, 18.25], [4.12, 9.5, 18.25], [0.05, 8.08, 19.38], [2.72, 2.9, 19.38], [0.59, 10.64, 19.49], [3.26, 0.34, 19.49], [2.83, 5.69, 19.67], [0.16, 5.29, 19.67], [2.63, 8.56, 19.89], [5.3, 2.42, 19.89], [1.23, 9.43, 20.64], [3.9, 1.55, 20.64], [4.28, 6.76, 20.87], [1.61, 4.22, 20.87], [0.0, 8.73, 21.8], [2.67, 2.25, 21.8], [2.04, 10.42, 21.9], [4.71, 0.56, 21.9], [0.74, 6.05, 22.35], [3.4, 4.93, 22.35], [2.78, 7.74, 22.45], [0.11, 3.24, 22.45], [3.83, 9.71, 23.39], [1.17, 1.27, 23.39], [1.55, 7.04, 23.61], [4.22, 3.94, 23.61], [0.17, 7.92, 24.38], [2.86, 3.05, 24.42], [5.26, 10.8, 24.63], [2.6, 0.18, 24.54], [2.18, 5.84, 24.82], [4.86, 5.16, 24.79], [2.77, 8.37, 24.91], [0.12, 2.6, 24.96], [3.95, 1.23, 25.89], [1.32, 9.74, 25.86], [3.99, 6.9, 26.02], [1.36, 4.06, 26.06], [2.65, 2.63, 27.16], [5.28, 8.37, 27.15], [3.04, 5.18, 27.44], [0.41, 5.82, 27.48], [10.66, 0.2, 27.54], [2.65, 10.82, 27.21], [5.3, 3.16, 27.89], [2.53, 7.98, 27.75], [3.79, 3.95, 28.56], [1.11, 7.13, 28.49], [1.65, 1.23, 28.5], [4.0, 9.69, 28.43], [2.89, 2.82, 29.71], [5.15, 8.03, 29.71], [4.4, 4.96, 29.83], [1.8, 6.4, 29.93], [6.27, 5.98, 6.83], [8.94, 5.01, 6.83], [8.02, 8.1, 6.93], [5.35, 2.88, 6.93], [9.41, 9.48, 8.12], [6.74, 1.5, 8.12], [7.06, 6.98, 7.94], [9.72, 4.0, 7.94], [5.69, 7.93, 8.74], [8.35, 3.05, 8.74], [5.59, 10.81, 8.94], [8.26, 0.17, 8.95], [7.83, 5.89, 9.21], [10.49, 5.09, 9.21], [8.4, 8.44, 9.57], [5.73, 2.54, 9.57], [9.56, 1.21, 10.52], [6.9, 9.77, 10.52], [9.6, 6.88, 10.48], [6.93, 4.1, 10.48], [8.17, 2.59, 11.62], [5.5, 8.39, 11.62], [8.71, 5.15, 11.75], [6.04, 5.83, 11.75], [5.61, 0.19, 11.9], [8.28, 10.79, 11.9], [5.41, 3.07, 12.15], [8.08, 7.91, 12.15], [9.35, 3.94, 12.9], [6.68, 7.04, 12.9], [7.06, 1.27, 13.12], [9.73, 9.71, 13.12], [8.12, 3.24, 14.06], [5.45, 7.74, 14.06], [10.16, 4.93, 14.16], [7.49, 6.05, 14.16], [8.85, 0.56, 14.61], [6.19, 10.42, 14.61], [5.56, 2.25, 14.7], [8.23, 8.73, 14.7], [6.62, 4.22, 15.64], [9.28, 6.76, 15.64], [9.67, 1.55, 15.87], [7.0, 9.43, 15.87], [8.27, 2.42, 16.62], [5.6, 8.56, 16.62], [8.07, 5.29, 16.83], [5.4, 5.69, 16.83], [10.31, 0.34, 17.02], [7.64, 10.64, 17.02], [5.52, 2.9, 17.12], [8.18, 8.08, 17.12], [6.78, 6.67, 18.25], [9.45, 4.31, 18.25], [6.78, 1.48, 18.25], [9.45, 9.5, 18.25], [5.38, 8.08, 19.38], [8.05, 2.9, 19.38], [5.92, 10.64, 19.49], [8.59, 0.34, 19.49], [8.17, 5.69, 19.67], [5.5, 5.29, 19.67], [7.96, 8.56, 19.89], [10.63, 2.42, 19.89], [6.56, 9.43, 20.64], [9.23, 1.55, 20.64], [9.62, 6.76, 20.87], [6.95, 4.22, 20.87], [5.34, 8.73, 21.8], [8.0, 2.25, 21.8], [7.38, 10.42, 21.9], [10.05, 0.56, 21.9], [6.07, 6.05, 22.35], [8.74, 4.93, 22.35], [8.11, 7.74, 22.45], [5.45, 3.24, 22.45], [9.17, 9.71, 23.39], [6.5, 1.27, 23.39], [6.89, 7.04, 23.61], [9.56, 3.94, 23.61], [5.52, 7.92, 24.41], [8.2, 3.05, 24.38], [10.59, 10.8, 24.61], [7.93, 0.18, 24.62], [7.55, 5.83, 24.79], [10.22, 5.13, 24.81], [8.1, 8.37, 24.99], [5.45, 2.62, 24.94], [9.34, 1.23, 25.92], [6.62, 9.78, 25.94], [9.33, 6.84, 25.98], [6.66, 4.13, 26.01], [8.01, 2.7, 27.05], [10.57, 8.32, 27.05], [8.45, 5.17, 27.42], [5.74, 5.88, 27.36], [5.26, 0.23, 27.55], [7.95, 10.86, 27.45], [10.64, 3.1, 27.94], [7.82, 7.99, 28.18], [9.15, 3.91, 28.54], [6.26, 7.11, 28.58], [6.81, 1.48, 28.31], [9.47, 9.61, 28.3], [8.17, 2.76, 29.61], [0.1, 8.29, 29.61], [9.64, 4.91, 29.92], [6.89, 6.06, 29.88], [1.86, 0.13, 57.17], [1.74, 8.8, 57.01], [4.03, 0.81, 57.12], [1.87, 5.22, 54.91], [0.78, 0.88, 55.08], [4.25, 9.06, 54.92], [9.75, 8.7, 54.83], [4.14, 0.74, 52.7], [1.86, 8.63, 52.71], [1.57, 5.79, 52.37], [1.46, 0.42, 52.28], [9.52, 10.91, 51.89], [1.14, 3.09, 51.89], [1.23, 6.32, 49.63], [1.98, 0.03, 49.63], [9.36, 2.88, 49.63], [4.01, 2.95, 49.63], [1.14, 3.09, 47.38], [9.52, 10.91, 47.38], [1.52, 0.35, 46.99], [1.52, 5.83, 46.98], [1.91, 8.59, 46.59], [4.19, 0.76, 46.59], [1.81, 5.35, 44.34], [1.06, 0.66, 44.34], [4.36, 8.8, 44.34], [9.7, 8.72, 44.34], [4.19, 0.76, 42.08], [1.91, 8.58, 42.08], [1.52, 5.83, 41.69], [1.52, 0.34, 41.69], [9.52, 10.91, 41.3], [1.14, 3.09, 41.3], [1.23, 6.32, 39.05], [1.98, 0.03, 39.04], [9.36, 2.88, 39.05], [4.01, 2.95, 39.04], [1.14, 3.09, 36.79], [9.52, 10.91, 36.79], [1.51, 0.39, 36.45], [1.65, 5.73, 36.16], [1.76, 8.35, 35.96], [4.17, 0.67, 36.02], [1.57, 5.01, 33.67], [1.16, 0.63, 33.89], [4.27, 9.13, 33.86], [9.99, 8.96, 33.78], [4.11, 1.34, 31.46], [1.95, 8.78, 31.5], [2.69, 10.75, 30.02], [7.2, 5.62, 57.17], [7.07, 3.31, 57.01], [9.37, 6.3, 57.12], [7.21, 10.71, 54.91], [6.11, 6.37, 55.08], [9.58, 3.57, 54.92], [4.41, 3.21, 54.83], [9.48, 6.23, 52.7], [7.2, 3.14, 52.71], [6.91, 0.3, 52.37], [6.8, 5.91, 52.28], [4.19, 5.42, 51.89], [6.47, 8.58, 51.89], [6.57, 0.83, 49.63], [7.31, 5.52, 49.63], [4.02, 8.37, 49.63], [9.35, 8.44, 49.63], [6.47, 8.58, 47.38], [4.18, 5.42, 47.38], [6.86, 5.84, 46.99], [6.86, 0.34, 46.98], [7.24, 3.1, 46.59], [9.53, 6.25, 46.59], [7.14, 10.84, 44.34], [6.39, 6.15, 44.34], [9.69, 3.31, 44.34], [4.37, 3.23, 44.34], [9.52, 6.25, 42.08], [7.25, 3.09, 42.08], [6.86, 0.34, 41.69], [6.86, 5.83, 41.69], [4.19, 5.42, 41.3], [6.47, 8.58, 41.3], [6.57, 0.83, 39.05], [7.31, 5.52, 39.04], [4.02, 8.37, 39.05], [9.35, 8.44, 39.04], [6.47, 8.58, 36.79], [4.18, 5.42, 36.79], [6.75, 5.87, 36.63], [6.88, 0.3, 36.38], [7.05, 3.09, 36.13], [8.76, 6.14, 35.09], [7.29, 10.82, 33.77], [5.24, 6.4, 32.11], [9.68, 2.84, 34.31], [4.32, 3.29, 34.0], [8.89, 7.17, 31.17], [7.68, 3.66, 31.98], [7.58, 5.93, 32.84]], "relaxed_positions_A": [[0.94, 5.98, 6.83], [3.6, 5.01, 6.83], [2.69, 8.1, 6.93], [0.02, 2.88, 6.93], [4.08, 9.48, 8.12], [1.41, 1.5, 8.12], [1.72, 6.98, 7.94], [4.39, 4.0, 7.94], [0.35, 7.93, 8.74], [3.02, 3.05, 8.74], [0.26, 10.81, 8.94], [2.93, 0.17, 8.95], [2.49, 5.89, 9.21], [5.16, 5.09, 9.21], [3.06, 8.44, 9.57], [0.4, 2.54, 9.57], [4.23, 1.21, 10.52], [1.56, 9.77, 10.52], [4.27, 6.88, 10.48], [1.6, 4.1, 10.48], [2.84, 2.59, 11.62], [0.17, 8.39, 11.62], [3.38, 5.15, 11.75], [0.71, 5.83, 11.75], [0.27, 0.19, 11.9], [2.94, 10.79, 11.9], [0.08, 3.07, 12.15], [2.74, 7.91, 12.15], [4.01, 3.94, 12.9], [1.34, 7.04, 12.9], [1.73, 1.27, 13.12], [4.4, 9.71, 13.12], [2.78, 3.24, 14.06], [0.12, 7.74, 14.06], [4.83, 4.93, 14.16], [2.16, 6.05, 14.16], [3.52, 0.56, 14.61], [0.85, 10.42, 14.61], [0.23, 2.25, 14.7], [2.89, 8.73, 14.7], [1.28, 4.22, 15.64], [3.95, 6.76, 15.64], [4.33, 1.55, 15.87], [1.67, 9.43, 15.87], [2.94, 2.42, 16.62], [0.27, 8.56, 16.62], [2.73, 5.29, 16.83], [0.07, 5.69, 16.83], [4.98, 0.34, 17.02], [2.31, 10.64, 17.02], [0.18, 2.9, 17.12], [2.85, 8.08, 17.12], [1.45, 6.67, 18.25], [4.12, 4.31, 18.25], [1.45, 1.48, 18.25], [4.12, 9.5, 18.25], [0.05, 8.08, 19.38], [2.72, 2.9, 19.38], [0.59, 10.64, 19.49], [3.26, 0.34, 19.49], [2.83, 5.69, 19.67], [0.16, 5.29, 19.67], [2.63, 8.56, 19.89], [5.3, 2.42, 19.89], [1.23, 9.43, 20.64], [3.9, 1.55, 20.64], [4.28, 6.76, 20.87], [1.61, 4.22, 20.87], [0.0, 8.73, 21.8], [2.67, 2.25, 21.8], [2.04, 10.42, 21.9], [4.71, 0.56, 21.9], [0.74, 6.05, 22.35], [3.4, 4.93, 22.35], [2.78, 7.74, 22.45], [0.11, 3.24, 22.45], [3.83, 9.71, 23.39], [1.17, 1.27, 23.39], [1.55, 7.04, 23.61], [4.22, 3.94, 23.61], [0.17, 7.92, 24.38], [2.85, 3.05, 24.4], [5.27, 10.8, 24.59], [2.61, 0.18, 24.52], [2.19, 5.85, 24.82], [4.86, 5.15, 24.79], [2.77, 8.39, 24.9], [0.13, 2.59, 24.94], [3.96, 1.23, 25.89], [1.31, 9.73, 25.89], [3.99, 6.91, 26.02], [1.36, 4.06, 26.06], [2.66, 2.61, 27.13], [5.26, 8.38, 27.12], [3.05, 5.16, 27.42], [0.41, 5.84, 27.42], [10.69, 0.18, 27.49], [2.69, 10.81, 27.2], [5.3, 3.12, 27.87], [2.52, 8.01, 27.71], [3.8, 3.92, 28.54], [1.11, 7.13, 28.46], [1.65, 1.23, 28.5], [4.04, 9.71, 28.45], [2.87, 2.82, 29.67], [5.08, 7.97, 29.67], [4.43, 4.9, 29.83], [1.85, 6.42, 29.88], [6.27, 5.98, 6.83], [8.94, 5.01, 6.83], [8.02, 8.1, 6.93], [5.35, 2.88, 6.93], [9.41, 9.48, 8.12], [6.74, 1.5, 8.12], [7.06, 6.98, 7.94], [9.72, 4.0, 7.94], [5.69, 7.93, 8.74], [8.35, 3.05, 8.74], [5.59, 10.81, 8.94], [8.26, 0.17, 8.95], [7.83, 5.89, 9.21], [10.49, 5.09, 9.21], [8.4, 8.44, 9.57], [5.73, 2.54, 9.57], [9.56, 1.21, 10.52], [6.9, 9.77, 10.52], [9.6, 6.88, 10.48], [6.93, 4.1, 10.48], [8.17, 2.59, 11.62], [5.5, 8.39, 11.62], [8.71, 5.15, 11.75], [6.04, 5.83, 11.75], [5.61, 0.19, 11.9], [8.28, 10.79, 11.9], [5.41, 3.07, 12.15], [8.08, 7.91, 12.15], [9.35, 3.94, 12.9], [6.68, 7.04, 12.9], [7.06, 1.27, 13.12], [9.73, 9.71, 13.12], [8.12, 3.24, 14.06], [5.45, 7.74, 14.06], [10.16, 4.93, 14.16], [7.49, 6.05, 14.16], [8.85, 0.56, 14.61], [6.19, 10.42, 14.61], [5.56, 2.25, 14.7], [8.23, 8.73, 14.7], [6.62, 4.22, 15.64], [9.28, 6.76, 15.64], [9.67, 1.55, 15.87], [7.0, 9.43, 15.87], [8.27, 2.42, 16.62], [5.6, 8.56, 16.62], [8.07, 5.29, 16.83], [5.4, 5.69, 16.83], [10.31, 0.34, 17.02], [7.64, 10.64, 17.02], [5.52, 2.9, 17.12], [8.18, 8.08, 17.12], [6.78, 6.67, 18.25], [9.45, 4.31, 18.25], [6.78, 1.48, 18.25], [9.45, 9.5, 18.25], [5.38, 8.08, 19.38], [8.05, 2.9, 19.38], [5.92, 10.64, 19.49], [8.59, 0.34, 19.49], [8.17, 5.69, 19.67], [5.5, 5.29, 19.67], [7.96, 8.56, 19.89], [10.63, 2.42, 19.89], [6.56, 9.43, 20.64], [9.23, 1.55, 20.64], [9.62, 6.76, 20.87], [6.95, 4.22, 20.87], [5.34, 8.73, 21.8], [8.0, 2.25, 21.8], [7.38, 10.42, 21.9], [10.05, 0.56, 21.9], [6.07, 6.05, 22.35], [8.74, 4.93, 22.35], [8.11, 7.74, 22.45], [5.45, 3.24, 22.45], [9.17, 9.71, 23.39], [6.5, 1.27, 23.39], [6.89, 7.04, 23.61], [9.56, 3.94, 23.61], [5.51, 7.93, 24.4], [8.19, 3.04, 24.36], [10.6, 10.8, 24.59], [7.94, 0.18, 24.58], [7.55, 5.83, 24.79], [10.22, 5.12, 24.81], [8.1, 8.38, 24.98], [5.46, 2.6, 24.93], [9.34, 1.21, 25.92], [6.62, 9.77, 25.94], [9.33, 6.85, 25.99], [6.67, 4.12, 26.02], [8.01, 2.67, 27.03], [10.54, 8.35, 27.06], [8.44, 5.16, 27.37], [5.73, 5.87, 27.32], [5.3, 0.21, 27.46], [7.99, 10.85, 27.37], [10.65, 3.09, 27.9], [7.8, 8.01, 28.18], [9.16, 3.92, 28.5], [6.24, 7.11, 28.56], [6.84, 1.42, 28.33], [9.46, 9.65, 28.37], [8.17, 2.81, 29.56], [0.12, 8.25, 29.59], [9.66, 4.92, 29.87], [6.89, 6.06, 29.85], [1.9, 0.17, 57.12], [1.78, 8.85, 56.96], [4.07, 0.85, 57.07], [1.91, 5.27, 54.86], [0.82, 0.93, 55.03], [4.29, 9.11, 54.86], [9.79, 8.75, 54.77], [4.18, 0.79, 52.64], [1.9, 8.68, 52.66], [1.61, 5.84, 52.32], [1.5, 0.46, 52.23], [9.56, 10.96, 51.84], [1.18, 3.14, 51.84], [1.27, 6.37, 49.58], [2.02, 0.07, 49.58], [9.4, 2.93, 49.58], [4.05, 2.99, 49.58], [1.18, 3.13, 47.32], [9.56, 10.96, 47.32], [1.56, 0.39, 46.94], [1.56, 5.88, 46.93], [1.95, 8.63, 46.54], [4.23, 0.8, 46.54], [1.85, 5.39, 44.29], [1.1, 0.71, 44.29], [4.4, 8.85, 44.29], [9.74, 8.77, 44.29], [4.23, 0.81, 42.03], [1.95, 8.63, 42.03], [1.56, 5.88, 41.64], [1.56, 0.39, 41.64], [9.56, 10.96, 41.25], [1.18, 3.14, 41.25], [1.27, 6.37, 38.99], [2.02, 0.07, 38.99], [9.4, 2.93, 38.99], [4.05, 2.99, 38.99], [1.18, 3.13, 36.74], [9.56, 10.96, 36.74], [1.53, 0.38, 36.38], [1.66, 5.77, 36.13], [1.73, 8.4, 35.94], [4.18, 0.62, 36.04], [1.58, 5.11, 33.65], [1.23, 0.7, 33.8], [4.29, 9.18, 33.79], [10.03, 8.98, 33.68], [4.17, 1.35, 31.41], [1.97, 8.77, 31.44], [2.69, 10.79, 30.0], [7.24, 5.66, 57.12], [7.11, 3.36, 56.96], [9.41, 6.34, 57.07], [7.25, 10.76, 54.86], [6.15, 6.42, 55.03], [9.62, 3.62, 54.86], [4.45, 3.26, 54.77], [9.51, 6.28, 52.64], [7.24, 3.19, 52.66], [6.94, 0.35, 52.32], [6.84, 5.95, 52.23], [4.23, 5.47, 51.84], [6.51, 8.63, 51.84], [6.61, 0.88, 49.58], [7.35, 5.56, 49.58], [4.06, 8.42, 49.58], [9.39, 8.48, 49.58], [6.51, 8.62, 47.32], [4.22, 5.47, 47.32], [6.89, 5.88, 46.94], [6.9, 0.39, 46.93], [7.28, 3.14, 46.54], [9.56, 6.29, 46.54], [7.18, 10.88, 44.29], [6.43, 6.2, 44.29], [9.73, 3.36, 44.29], [4.41, 3.28, 44.29], [9.56, 6.3, 42.03], [7.29, 3.14, 42.03], [6.9, 0.39, 41.64], [6.89, 5.88, 41.64], [4.23, 5.47, 41.25], [6.51, 8.63, 41.25], [6.61, 0.88, 38.99], [7.35, 5.56, 38.99], [4.06, 8.42, 38.99], [9.39, 8.48, 38.99], [6.51, 8.62, 36.74], [4.22, 5.47, 36.74], [6.76, 5.9, 36.59], [6.89, 0.33, 36.35], [7.0, 3.11, 36.1], [8.73, 6.17, 35.02], [7.31, 10.9, 33.69], [5.24, 6.36, 32.04], [9.68, 2.87, 34.32], [4.31, 3.26, 33.99], [8.86, 7.19, 31.12], [7.73, 3.66, 31.91], [7.58, 5.92, 32.81]], "largest_force_eV_per_A": 0.037}, "notes_on_the_results": {"warnings": ["Alone, the slab of Ba₃GeO has states deep in its gap, as a face that isn't fully reconstructed does. Its bare levels, the dipole and the work may therefore be far from a real surface's, and so may the line-up where the crystals hardly bond.", "In r²SCAN's narrower gaps the two crystals' bands overlap, so charge that passes between them may make the offsets too small.", "The joined cell has rearranged, moving an atom of Ba in Ba₃GeO by 2.1 Å, and another search could end elsewhere.", "The crystals have begun to react or mix, and the values include that. These atoms have lost at least half of their shortest bonds to their own crystal, and are bonded to the other: 1 Ba of Ba₃GeO (from O to O).", "Alone, the slab of Ba₃GeO has rearranged, moving an atom of Ba by 2.7 Å. Its bare levels are that slab's, and the work is measured against it."]}, "run_times": ["structure search with the learned potential PET-MAD and D3 (316 atoms): 1,430 s on 16 vCPUs (AMD EPYC).", "r²SCAN+rVV10 potentials and edges of a bulk crystal in our DFT code, 2 runs (20 to 36 atoms): 20 to 29 s each on 16 vCPUs (Intel Xeon).", "HSE06 band edges of a bulk crystal in our DFT code, 2 runs (20 to 36 atoms): 7 to 14 s each on 60 vCPUs (AMD EPYC).", "r²SCAN+rVV10 relaxation of a slab in our DFT code, 2 runs (216 to 316 atoms): 208 to 2,377 s each on 16 vCPUs (AMD EPYC).", "r²SCAN+rVV10 single point of a slab in our DFT code, 2 runs (216 to 316 atoms): 98 to 657 s each on 16 vCPUs (AMD EPYC).", "r²SCAN+rVV10 relaxation of a slab in our DFT code (100 atoms): 1,443 s on 16 vCPUs (Intel Xeon).", "r²SCAN+rVV10 single point of a slab in our DFT code (100 atoms): 568 s on 16 vCPUs (Intel Xeon)."]}